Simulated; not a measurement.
{"material": "P2₁3 RuSi(110) on Pmc2₁ ScAlN₂(010) [wurtzite (10-10)]", "family": "junctions of semiconductors and insulators", "design": {"substrate": "ScAlN2", "film": "RuSi", "fit": 1}, "method": "One abrupt interface between two stoichiometric slabs in vacuum, at 0 K, with the film strained to the substrate. Indices are on the axes of each space group's standard setting. Each crystal was relaxed beforehand in r²SCAN+rVV10 in VASP. The learned potential PET-MAD ranked its faces and endings, and with D3 chose the arrangement, and but for magnetic metals and some other magnets set the film's thinning and inner displacements and each slab's far face, which DFT holds as they are. r²SCAN+rVV10 in our DFT code (PAW, 480 eV, dipole correction) relaxed up to 6 Å on each side of the interface, and the same atoms of each slab alone, for up to three pairs of endings. The values are those of the pair with the highest work of separation less the cost of its two cuts, which is the potential's less what the bare slabs gain in DFT. Band edges are those of the unstrained bulk crystals in HSE06, plus any spin–orbit shift from r²SCAN in VASP, lined up by the atoms' potentials in each slab's middle, and followed to the interface along any field there.", "check_against_measurements": {"summary": "The valence offsets were compared with published measurements on 103 pairs, whatever face was measured, and the conduction offsets on 40, many of them derived from measured gaps. They were 0.91 and 0.93 eV off (root mean square). Half of the valence offsets were within 0.38 eV, but 19 missed by over 1 eV, and the worst by 3.9 eV. Sorted afterwards, those with a face that is said to be made neutral by a partly filled plane, or with a warning of a field, did no better than predicting no change, and those with a gap of over 6 eV were about 1.2 eV off. The work and the dipole are unchecked. About a fifth of the library was added after this comparison: most of its magnets, ordered alloys and semimetals, every crystal of over 24 atoms, and those with Pr, Nd or a noble gas.", "properties": {"valence offset": {"bar": "missed, with a mean error in a change of 0.92 eV, against a bar of 0.35 and 1.76 for predicting no change", "least_change_taken_as_resolved": "0.95 eV"}, "conduction offset": {"bar": "missed, with a mean error in a change of 0.70 eV, against a bar of 0.35 and 1.42 for predicting no change", "least_change_taken_as_resolved": "0.95 eV"}}}, "warnings": ["Under this face, ScAlN₂'s ordered cell has planes with unlike shares of Sc and Al, where a random alloy's are alike. So its bare levels and the values belong to this ordering and ending, and needn't be the alloy's.", "ScAlN₂ is a small ordered cell, which stands for a crystal whose mixed atoms are usually disordered. Its gap and band edges may differ from a random one's by a few tenths of an eV.", "Nothing tests how far the two crystals would react in time, or whether this interface could be grown. Other faces, endings or oxygen contents can give very different values."], "caution": "Some of these results are doubtful; see the notes after them.", "substrate": {"formula": "ScAlN2", "space_group": "Pmc2_1", "lattice_lengths_A": [3.322, 5.916, 4.934], "face": "(010)", "cells_in_the_ending": 1, "outer_planes_before_relaxing": "ScN, AlN at 1.0 Å, AlN at 2.8 Å", "on_the_relaxed_bare_face": "each element's outermost atom lies at a depth of 0.0 Å for Sc, 0.0 Å for N and 0.9 Å for Al", "hse06_gap_eV": 4.21, "r2scan_rvv10_gap_without_spin_orbit_coupling_eV": 3.37, "spin_orbit_coupling_included": false, "bare_ionisation_energy_eV": 4.51, "bare_electron_affinity_eV": 0.3}, "film": {"formula": "RuSi", "space_group": "P2_13", "lattice_lengths_A": [4.701, 4.701, 4.701], "face": "(110)", "cells_in_the_ending": 1, "outer_planes_before_relaxing": "Si, RuSi at 0.6 Å, Ru₂ at 1.4 Å, RuSi at 2.2 Å", "on_the_relaxed_bare_face": "each element's outermost atom lies at a depth of 0.0 Å for Si and 0.6 Å for Ru", "note": "The lattice lengths are the unstrained crystal's, and the bare levels the strained film's.", "hse06_gap_eV": 0.7, "r2scan_rvv10_gap_without_spin_orbit_coupling_eV": 0.3, "spin_orbit_coupling_included": true, "bare_ionisation_energy_eV": 5.46, "bare_electron_affinity_eV": 4.77}, "fit": "1 cell of RuSi(110) on 2 of ScAlN₂(010), with [001] along [001], in 32.8 Å² and 120 atoms; the film is strained by +5.0% and −0.1% in the plane and −2.2% along its normal", "values": {"valence_offset_eV": 2.36, "conduction_offset_eV": -1.15, "work_of_separation_J_per_m2": 3.12, "shortest_distance_across_A": 1.74, "interface_dipole_eV": 3.32, "alignment": "straddling (type I), with the lower conduction edge in RuSi and the higher valence edge in RuSi"}, "standard_errors": {}, "definitions": {"valence_offset_eV": "The film's valence edge less the substrate's.", "conduction_offset_eV": "The film's conduction edge less the substrate's.", "work_of_separation_J_per_m2": "The energy to part the interface into two relaxed slabs, with the film still strained.", "shortest_distance_across_A": "The shortest distance between an atom of the substrate and one of the film.", "interface_dipole_eV": "How far joining raises the film's levels against the substrate's, from where a common vacuum level puts them."}, "search": ["the learned potential PET-MAD, with D3's dispersion, relaxed 32 placings, and has a work of separation of 3.23 J/m² for this one", "ScAlN₂ ends, before relaxing and in one cell of its face, in ScN, AlN at 1.0 Å, AlN at 2.8 Å", "RuSi ends, before relaxing and in one cell of its face, in Si, RuSi at 0.6 Å, Ru₂ at 1.4 Å, RuSi at 2.2 Å", "ScAlN₂'s indices are on its ordered cell's axes, and its (010) is the (10-10) face of its parent wurtzite", "RuSi is chiral, and the search may have laid it in either hand"], "other_endings": [], "bonding": "shortest distance across 1.74 Å (Si–N, the film's atom first); contacts within 1.17 times their covalent radii and 0.7 Å of both atoms' shortest: Si–N 6.1 per nm² at 1.74–1.87 Å, Ru–Sc 9.2 per nm² at 2.69–2.97 Å", "structure": {"cell_A": [[0.0, 4.934, 0.0], [-6.643, 0.0, 0.0], [0.0, 0.0, 60.48]], "symbols": "Sc N Al N N Al N Sc Sc N Al N N Al N Sc Sc N Al N N Al N Sc Sc N Al N N Al N Sc Sc N Al N N Al N Sc Sc N Al N N Al N Sc Sc N Al N N Al N Sc Sc N Al N N Al N Sc Si Ru Si Ru Ru Ru Si Si Si Ru Si Ru Ru Ru Si Si Si Ru Si Ru Ru Ru Si Si Si Ru Si Ru Ru Ru Si Si Si Ru Si Ru Ru Ru Si Si Si Ru Si Ru Ru Ru Si Si Si Ru Si Ru Ru Ru Si Si", "substrate_atoms": 64, "positions_from_the_learned_potential_A": [[-3.33, 4.9, 7.69], [-3.33, 2.86, 7.71], [-1.67, 2.43, 8.55], [-1.67, 0.51, 8.7], [-1.67, 2.97, 10.37], [-1.67, 4.84, 10.49], [-3.33, 0.31, 11.39], [-3.33, 2.47, 11.44], [-3.32, 0.0, 13.51], [-3.32, 2.77, 13.56], [-1.66, 2.38, 14.48], [-1.66, 0.5, 14.6], [-1.66, 2.96, 16.25], [-1.66, 4.84, 16.37], [-3.32, 0.31, 17.3], [-3.32, 2.47, 17.35], [-3.32, 0.0, 19.42], [-3.32, 2.77, 19.47], [-1.66, 2.38, 20.4], [-1.66, 0.5, 20.52], [-1.66, 2.96, 22.17], [-1.66, 4.84, 22.29], [-3.32, 0.31, 23.22], [-3.32, 2.47, 23.26], [-3.3, 4.93, 25.3], [-3.3, 2.78, 25.38], [-1.66, 2.39, 26.33], [-1.66, 0.5, 26.44], [-1.67, 2.97, 28.12], [-1.67, 4.85, 28.18], [-3.33, 0.26, 29.14], [-3.36, 2.46, 29.26], [-0.01, 4.9, 7.69], [-0.01, 2.86, 7.71], [-4.99, 2.43, 8.55], [-4.99, 0.51, 8.7], [-4.99, 2.97, 10.37], [-4.99, 4.84, 10.49], [-0.0, 0.31, 11.39], [-0.0, 2.47, 11.44], [0.0, 0.0, 13.51], [0.0, 2.77, 13.56], [-4.98, 2.38, 14.48], [-4.98, 0.5, 14.6], [-4.98, 2.96, 16.25], [-4.98, 4.84, 16.37], [0.0, 0.31, 17.3], [0.0, 2.47, 17.35], [0.0, 0.0, 19.42], [0.0, 2.77, 19.47], [-4.98, 2.38, 20.4], [-4.98, 0.5, 20.52], [-4.98, 2.96, 22.17], [-4.98, 4.84, 22.29], [0.0, 0.31, 23.22], [0.0, 2.47, 23.26], [-6.64, 0.0, 25.32], [-0.0, 2.78, 25.39], [-4.97, 2.38, 26.28], [-4.96, 0.5, 26.38], [-4.97, 2.96, 28.05], [-4.93, 4.83, 28.11], [-6.59, 0.41, 29.0], [-6.61, 2.59, 29.21], [-4.45, 2.98, 52.79], [-5.09, 0.57, 52.23], [-0.43, 1.96, 52.08], [-1.0, 4.43, 51.53], [-2.72, 2.01, 51.41], [-5.32, 3.09, 50.65], [-3.28, 4.58, 50.86], [-6.01, 0.4, 50.07], [-1.11, 2.91, 49.68], [-1.9, 0.6, 49.04], [-3.76, 2.11, 49.09], [-4.44, 4.34, 48.28], [-6.04, 1.88, 48.22], [-1.95, 3.09, 47.49], [-0.05, 4.56, 47.43], [-2.79, 0.39, 46.85], [-4.39, 2.85, 46.43], [-5.22, 0.62, 45.79], [-0.48, 2.08, 45.84], [-1.13, 4.34, 45.04], [-2.72, 1.87, 44.99], [-5.27, 3.09, 44.24], [-3.37, 4.56, 44.19], [-6.11, 0.39, 43.6], [-1.07, 2.85, 43.18], [-1.9, 0.62, 42.54], [-3.8, 2.08, 42.59], [-4.45, 4.34, 41.79], [-6.04, 1.87, 41.74], [-1.95, 3.09, 40.99], [-0.05, 4.56, 40.94], [-2.79, 0.39, 40.35], [-4.39, 2.85, 39.93], [-5.22, 0.62, 39.29], [-0.48, 2.08, 39.34], [-1.13, 4.34, 38.54], [-2.72, 1.87, 38.49], [-5.27, 3.09, 37.74], [-3.37, 4.56, 37.69], [-6.11, 0.39, 37.1], [-1.07, 2.85, 36.68], [-1.9, 0.62, 36.04], [-3.8, 2.08, 36.09], [-4.49, 4.4, 35.29], [-6.06, 1.89, 35.22], [-1.99, 3.05, 34.56], [-0.11, 4.6, 34.4], [-2.79, 0.39, 33.83], [-4.35, 2.79, 33.62], [-5.29, 0.66, 32.71], [-0.55, 2.09, 32.71], [-1.26, 4.35, 32.16], [-2.83, 1.96, 32.05], [-5.22, 3.13, 31.47], [-3.38, 4.8, 30.94], [-6.37, 0.1, 30.68]], "relaxed_positions_A": [[-3.33, 4.9, 7.69], [-3.33, 2.86, 7.71], [-1.67, 2.43, 8.55], [-1.67, 0.51, 8.7], [-1.67, 2.97, 10.37], [-1.67, 4.84, 10.49], [-3.33, 0.31, 11.39], [-3.33, 2.47, 11.44], [-3.32, 0.0, 13.51], [-3.32, 2.77, 13.56], [-1.66, 2.38, 14.48], [-1.66, 0.5, 14.6], [-1.66, 2.96, 16.25], [-1.66, 4.84, 16.37], [-3.32, 0.31, 17.3], [-3.32, 2.47, 17.35], [-3.32, 0.0, 19.42], [-3.32, 2.77, 19.47], [-1.66, 2.38, 20.4], [-1.66, 0.5, 20.52], [-1.66, 2.96, 22.17], [-1.66, 4.84, 22.29], [-3.32, 0.31, 23.22], [-3.32, 2.47, 23.26], [-3.28, 4.94, 25.32], [-3.29, 2.79, 25.38], [-1.64, 2.39, 26.33], [-1.64, 0.51, 26.44], [-1.65, 2.98, 28.12], [-1.65, 4.85, 28.2], [-3.31, 0.27, 29.14], [-3.33, 2.47, 29.25], [-0.01, 4.9, 7.69], [-0.01, 2.86, 7.71], [-4.99, 2.43, 8.55], [-4.99, 0.51, 8.7], [-4.99, 2.97, 10.37], [-4.99, 4.84, 10.49], [-0.0, 0.31, 11.39], [-0.0, 2.47, 11.44], [0.0, 0.0, 13.51], [0.0, 2.77, 13.56], [-4.98, 2.38, 14.48], [-4.98, 0.5, 14.6], [-4.98, 2.96, 16.25], [-4.98, 4.84, 16.37], [0.0, 0.31, 17.3], [0.0, 2.47, 17.35], [0.0, 0.0, 19.42], [0.0, 2.77, 19.47], [-4.98, 2.38, 20.4], [-4.98, 0.5, 20.52], [-4.98, 2.96, 22.17], [-4.98, 4.84, 22.29], [0.0, 0.31, 23.22], [0.0, 2.47, 23.26], [-6.63, 0.01, 25.33], [0.02, 2.78, 25.38], [-4.96, 2.38, 26.29], [-4.94, 0.5, 26.39], [-4.96, 2.97, 28.05], [-4.91, 4.84, 28.13], [-6.57, 0.43, 29.0], [-6.61, 2.6, 29.23], [-4.5, 2.93, 52.82], [-5.14, 0.53, 52.26], [-0.48, 1.92, 52.11], [-1.05, 4.38, 51.56], [-2.76, 1.96, 51.44], [-5.37, 3.04, 50.68], [-3.33, 4.53, 50.9], [-6.06, 0.36, 50.1], [-1.16, 2.87, 49.71], [-1.95, 0.56, 49.08], [-3.81, 2.07, 49.12], [-4.49, 4.3, 48.31], [-6.09, 1.83, 48.25], [-2.0, 3.04, 47.52], [-0.1, 4.52, 47.47], [-2.84, 0.34, 46.88], [-4.44, 2.81, 46.46], [-5.27, 0.58, 45.82], [-0.53, 2.04, 45.87], [-1.18, 4.29, 45.08], [-2.77, 1.82, 45.02], [-5.32, 3.04, 44.27], [-3.42, 4.52, 44.22], [-6.16, 0.34, 43.64], [-1.12, 2.81, 43.21], [-1.95, 0.58, 42.57], [-3.85, 2.04, 42.63], [-4.5, 4.29, 41.83], [-6.09, 1.82, 41.77], [-2.0, 3.04, 41.02], [-0.1, 4.52, 40.97], [-2.84, 0.34, 40.39], [-4.44, 2.81, 39.96], [-5.27, 0.58, 39.33], [-0.53, 2.04, 39.38], [-1.18, 4.29, 38.58], [-2.77, 1.82, 38.52], [-5.32, 3.04, 37.77], [-3.42, 4.52, 37.72], [-6.16, 0.34, 37.14], [-1.12, 2.81, 36.71], [-1.95, 0.58, 36.08], [-3.85, 2.04, 36.13], [-4.52, 4.34, 35.32], [-6.1, 1.84, 35.27], [-2.02, 3.01, 34.58], [-0.14, 4.56, 34.41], [-2.81, 0.33, 33.85], [-4.4, 2.75, 33.63], [-5.34, 0.66, 32.75], [-0.62, 2.04, 32.69], [-1.26, 4.29, 32.15], [-2.9, 1.9, 32.07], [-5.2, 3.14, 31.46], [-3.37, 4.75, 30.96], [-6.37, 0.09, 30.7]], "largest_force_eV_per_A": 0.076}, "notes_on_the_results": {"warnings": ["Alone, the slab of RuSi has states deep in its gap, as a face that isn't fully reconstructed does. Its bare levels, the dipole and the work may therefore be far from a real surface's, and so may the line-up where the crystals hardly bond.", "The joined cell has next to no gap in r²SCAN, so the offsets depend on how the states there are filled."]}, "run_times": ["structure search with the learned potential PET-MAD and D3 (120 atoms): 256 s on 16 vCPUs (Intel Xeon).", "r²SCAN+rVV10 potentials and edges of a bulk crystal in our DFT code, 2 runs (8 atoms): 4 to 6 s each on 16 vCPUs (AMD EPYC).", "HSE06 band edges of a bulk crystal in our DFT code, 2 runs (8 atoms): 5 to 9 s each on 16 vCPUs (AMD EPYC).", "r²SCAN+rVV10 relaxation of a slab in our DFT code, 3 runs (56 to 120 atoms): 63 to 560 s each on 16 vCPUs (AMD EPYC, Intel Xeon).", "r²SCAN+rVV10 single point of a slab in our DFT code, 3 runs (56 to 120 atoms): 20 to 214 s each on 16 vCPUs (AMD EPYC)."]}